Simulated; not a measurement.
{"formula": "FrK5Br6", "space_group": "C2/m", "property": "orbital make-up of the electronic states", "method": {"name": "r²SCAN+rVV10, with Löwdin's projections of the states", "program": "our DFT code", "known_error": "In our tests on 61 crystals, our DFT code and VASP agreed within 0.05 eV on a centre and 1 point on a share nine times in ten, but another choice of orbitals often changes a share by 10 to 60% of itself, and typically moves a centre by 0.1 eV, or by 0.3 for an early metal's d and 0.7 for a metal's p."}, "notes": ["Our DFT code projects the states on free atoms' orbitals, made orthogonal by Löwdin's method, and our own script averages over energy, so counts and shares are approximate.", "A shell's centre is the mean energy of the middle 80% of its filled states, over all its element's atoms, and its marks are the means around their 10% and 90% points. Its count includes its share of the bonds, so a formally empty shell has one too.", "Energies are from the valence-band top, and states are counted down to −17 eV. A shell may have gaps between its marks, so its centre is a mean and needn't be a level. Weight in a distant band can pull a mark far out, and the centre too.", "The shares of the highest filled and the lowest empty state are means over any states that are degenerate with them. Those within 0.3 eV can differ, since a flatter band nearby can outweigh that state.", "These states are calculated without spin–orbit coupling, which would split Br 4p.", "The remaining notes are on the crystal's structure and ground state.", "Nearly all the compounds of Fr from which the hull is built are copies of like elements' compounds, so a missing competing phase is likelier than usual.", "The gap of a halide in r²SCAN+rVV10 is typically 25 to 35% too narrow, by our tests.", "With spin–orbit coupling a gap in r²SCAN+rVV10 is usually too narrow, so it needn't be nearer the real one than the gap without."], "caution": "Some of these results are doubtful; see the notes after them.", "values": {"filled_shells": {"K 3p": {"electrons_per_atom": 6.0, "centre_eV": -11.58, "lower_mark_eV": -11.7, "upper_mark_eV": -11.4}, "Br 4p": {"electrons_per_atom": 5.8, "centre_eV": -0.51, "lower_mark_eV": -1.0, "upper_mark_eV": -0.2}}, "shares_within_0.3_eV_of_the_valence_band_top_percent": {"Br 4p": 97, "the rest": 3}, "shares_within_0.3_eV_of_the_conduction_band_bottom_percent": {"Br 4p": 2, "the rest": 98}, "shares_of_the_highest_filled_state_percent": {"Br 4p": 97, "the rest": 3}, "shares_of_the_lowest_empty_state_percent": {"the rest": 100}}, "structure": {"cell": {"a": 8.218, "b": 14.209, "c": 8.194, "beta": 109.66}, "sites": [["Fr", "2a", 0, 0, 0], ["K", "2d", 0, 0.5, 0.5], ["K", "4g", 0, 0.3321, 0], ["K", "4h", 0, 0.1615, 0.5], ["Br", "4i", 0.2671, 0, 0.739], ["Br", "8j", 0.2347, 0.3226, 0.7386]], "relaxed_in": "r²SCAN+rVV10", "starting_structure": "a guess, made by putting other elements into another crystal's structure, with its cell estimated from like compounds, by learned potentials and a fit to DFT's volumes"}, "ground_state": {"method": "r²SCAN+rVV10", "program": "our DFT code", "energy_above_hull_meV_per_atom": 27, "magnetic_order": "none"}, "notes_on_the_results": {"notes": ["The highest energy at which K 3p holds most of the states is −11.33 eV, and the next band begins 6.10 eV above that.", "The rest of the states lies in shells that aren't named, such as most elements' outer s, or in no orbital, as between the atoms. At the conduction-band bottom it is so large that the named shells are a poor description. Most metals' empty p shells aren't projected on, so their neighbours' counts and shares take in part of that weight."]}, "run_times": {"this_property": ["Our DFT code, r²SCAN+rVV10 single point with density of states (12 atoms, 4×4×4 k-mesh, 448-point k-mesh for the density of states): 52 s on 16 vCPUs (Intel Xeon)."]}}